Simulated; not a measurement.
{"material": "P-3m1 Ta₂C(01-11) on Pm-3m SrTiO₃(110)", "family": "metals on semiconductors and insulators", "design": {"substrate": "SrTiO3", "film": "Ta2C", "fit": 1}, "method": "One abrupt interface between two stoichiometric slabs in vacuum, at 0 K, with the film strained to the substrate. Indices are on the axes of each space group's standard setting. Each crystal was relaxed beforehand in r²SCAN+rVV10 in VASP. The learned potential PET-MAD ranked its faces and endings, and with D3 chose the arrangement, and but for magnetic metals and some other magnets set the film's thinning and inner displacements and each slab's far face, which DFT holds as they are. r²SCAN+rVV10 in our DFT code (PAW, 480 eV, dipole correction) relaxed up to 6 Å on each side of the interface, and the same atoms of each slab alone, for up to three pairs of endings. The values are those of the pair with the highest work of separation less the cost of its two cuts, which is the potential's less what the bare slabs gain in DFT. Band edges are those of the unstrained bulk crystals in HSE06, plus any spin–orbit shift from r²SCAN in VASP, lined up by the atoms' potentials in each slab's middle, and followed to the interface along any field there.", "check_against_measurements": {"summary": "The barriers were compared with published measurements on 249 pairs, whatever face was measured and with a pair's two barriers related by its measured gap, and were 0.45 eV off for electrons and 0.53 for holes (root mean square), with the largest misses on wide gaps. Their differences between two substrates under one metal beat predicting none, though for electrons only narrowly without the gaps of over 5 eV, but those between two metals on one substrate didn't: they were 0.44 eV off against 0.38, though 70% of those measured at 0.2 eV or more had the right sign. The works were compared with those of 62 pairs, mostly from liquid drops on ceramics or glass and then raised by 28% (the median by which the solid metals' calculated surface energies exceed their liquids' measured surface tensions), and were 0.76 J/m² too high on average, most of all on nitrides, SiC and diamond, and their differences were worse than predicting none (1.04 against 0.54 J/m²). The dipole is unchecked. Where two metals' barriers were calculated to differ by 0.65 eV or more, the measured difference was typically a third of that, so a ranking of metals is the calculation's, and may not hold in real contacts. The 25 electron barriers that were calculated at 0.6 eV or less, with 1.5 eV or more for holes, were 0.5 eV too low on average. About a fifth of the library was added after this comparison: most of its magnets, ordered alloys and semimetals, every crystal of over 24 atoms, and those with Pr, Nd or a noble gas. Eleven electron barriers with those metals, seven of them Cr's, were then 0.77 eV off, or 0.43 without Cr on BN, which was 2.2 eV too low. Three more were stopped unfinished.", "properties": {"electron barrier": {"bar": "missed, with an error in a change of substrate of 0.63 eV, against a bar of 0.40 and 1.31 for predicting no change", "least_change_taken_as_resolved": "0.65 eV"}, "hole barrier": {"bar": "missed, with an error in a change of substrate of 0.80 eV, against a bar of 0.40 and 1.71 for predicting no change", "least_change_taken_as_resolved": "0.8 eV"}}, "failed": {"a barrier's change between two metals on one substrate": "an error of 0.44 eV, against a bar of 0.40 and 0.38 for predicting no change", "work of separation": "an error in a change of 1.04 J/m², against a bar of 0.45 and 0.54 for predicting no change"}}, "known_limit": "Against measurements of liquid metals on crystals with a gap, this method's works of separation did worse than predicting no change. They are those of ideal, clean faces, and can be many times the measured ones, above all on diamond, SiC and nitrides.", "warnings": ["Nothing tests how far the two crystals would react in time, or whether this interface could be grown. Other faces, endings or oxygen contents can give very different values."], "caution": "Some of these results are doubtful; see the notes after them.", "substrate": {"formula": "SrTiO3", "space_group": "Pm-3m", "lattice_lengths_A": [3.902, 3.902, 3.902], "face": "(110)", "cells_in_the_ending": 1, "outer_planes_before_relaxing": "O, SrTiO at 1.4 Å, O₂ at 2.8 Å (the cut goes through a plane of O₂, and leaves it partly filled, with O)", "on_the_relaxed_bare_face": "each element's outermost atom lies at a depth of 0.0 Å for O, 1.0 Å for Ti and 1.0 Å for Sr", "hse06_gap_eV": 3.34, "r2scan_rvv10_gap_without_spin_orbit_coupling_eV": 2.27, "spin_orbit_coupling_included": true, "bare_ionisation_energy_eV": 7.16, "bare_electron_affinity_eV": 3.82}, "film": {"formula": "Ta2C", "space_group": "P-3m1", "lattice_lengths_A": [3.103, 3.103, 4.935], "face": "(01-11)", "cells_in_the_ending": 1, "outer_planes_before_relaxing": "TaC, Ta at 0.4 Å, TaC at 2.5 Å, Ta at 2.7 Å", "on_the_relaxed_bare_face": "each element's outermost atom lies at a depth of 0.0 Å for C and 0.0 Å for Ta", "note": "The lattice lengths are the unstrained crystal's, and the bare levels the strained film's.", "bare_work_function_eV": 4.54}, "fit": "5 cells of Ta₂C(01-11) on 4 of SrTiO₃(110), with [5-4-13] along [1-12], in 86.1 Å² and 215 atoms; the film is strained by +0.6% and −1.8% in the plane and +0.8% along its normal", "values": {"electron_barrier_eV": 0.03, "hole_barrier_eV": 3.3, "work_of_separation_J_per_m2": 2.2, "shortest_distance_across_A": 2.04, "interface_dipole_eV": 0.68}, "standard_errors": {"electron_barrier_eV": 0.2, "hole_barrier_eV": 0.2, "interface_dipole_eV": 0.2}, "definitions": {"electron_barrier_eV": "The substrate's conduction edge less the Fermi level.", "hole_barrier_eV": "The Fermi level less the substrate's valence edge.", "work_of_separation_J_per_m2": "The energy to part the interface into two relaxed slabs, with the film still strained.", "shortest_distance_across_A": "The shortest distance between an atom of the substrate and one of the film.", "interface_dipole_eV": "How far joining raises the film's levels against the substrate's, from where a common vacuum level puts them.", "standard_errors": "Rough allowances for tied endings, a field in a slab, charge in r²SCAN's bands or a semimetal's gap on the k-mesh. They aren't statistical, and leave out the method's own error."}, "search": ["the learned potential PET-MAD, with D3's dispersion, relaxed 32 placings, and has a work of separation of 2.57 J/m² for this one", "SrTiO₃ ends, before relaxing and in one cell of its face, in O, SrTiO at 1.4 Å, O₂ at 2.8 Å (the cut goes through a plane of O₂, and leaves it partly filled, with O)", "Ta₂C ends, before relaxing and in one cell of its face, in TaC, Ta at 0.4 Å, TaC at 2.5 Å, Ta at 2.7 Å"], "other_endings": [], "bonding": "shortest distance across 2.04 Å (Ta–O, the film's atom first); contacts within 1.17 times their covalent radii and 0.7 Å of both atoms' shortest: Ta–O 17.4 per nm² at 2.04–2.34 Å, Ta–Ti 2.3 per nm² at 2.92 Å, C–Sr 3.5 per nm² at 3.02–3.15 Å", "structure": {"cell_A": [[7.804, 5.518, 0.0], [-7.804, 5.518, 0.0], [0.0, 0.0, 43.2]], "symbols": "O Sr Ti O O O Sr Ti O O O Sr Ti O O O Sr Ti O O O Sr Ti O O O Sr Ti O O O Sr Ti O O O Sr Ti O O O Sr Ti O O O Sr Ti O O O Sr Ti O O O Sr Ti O O O Sr Ti O O O Sr Ti O O O Sr Ti O O O Sr Ti O O O Sr Ti O O O Sr Ti O O O Sr Ti O O O Sr Ti O O O Sr Ti O O O Sr Ti O O O Sr Ti O O O Sr Ti O O O Sr Ti O O O Sr Ti O O O Sr Ti O O O Sr Ti O O Ta C Ta Ta C Ta Ta C Ta Ta C Ta Ta C Ta Ta C Ta Ta C Ta Ta C Ta Ta C Ta Ta C Ta Ta C Ta Ta C Ta Ta C Ta Ta C Ta Ta C Ta Ta C Ta Ta C Ta Ta C Ta Ta C Ta Ta C Ta Ta C Ta Ta C Ta Ta C Ta Ta C Ta Ta C Ta", "substrate_atoms": 140, "positions_from_the_learned_potential_A": [[5.86, 4.44, 6.62], [-3.9, 5.59, 7.7], [-1.95, 8.55, 7.65], [-3.9, 8.12, 7.53], [-1.95, 6.72, 8.94], [-1.95, 9.48, 9.2], [3.9, 2.79, 10.47], [-1.95, 5.58, 10.43], [-3.9, 5.5, 10.44], [-1.95, 9.66, 11.82], [-1.95, 6.9, 11.82], [-3.9, 5.52, 13.2], [-1.95, 8.28, 13.2], [-3.9, 8.28, 13.2], [-1.95, 6.9, 14.58], [-1.95, 9.66, 14.58], [3.9, 2.76, 15.96], [-1.95, 5.52, 15.96], [-3.9, 5.52, 15.96], [-1.95, 9.66, 17.34], [-1.95, 6.9, 17.34], [-3.9, 5.52, 18.72], [-1.95, 8.28, 18.72], [3.9, 2.76, 18.72], [-1.96, 6.94, 20.18], [-1.9, 9.68, 20.14], [-3.9, 8.27, 21.39], [-1.98, 5.5, 21.46], [-3.92, 5.49, 21.49], [-1.91, 9.6, 22.91], [-2.05, 6.81, 23.03], [-3.91, 5.44, 24.15], [-1.91, 8.25, 24.18], [3.97, 2.86, 24.61], [-1.61, 9.58, 25.69], [1.95, 4.44, 6.62], [0.0, 0.07, 7.7], [1.95, 3.03, 7.65], [0.0, 2.6, 7.53], [-5.85, 6.72, 8.94], [1.95, 3.96, 9.2], [0.0, 2.79, 10.47], [-5.85, 5.58, 10.43], [0.0, 11.02, 10.44], [1.95, 4.14, 11.82], [1.95, 1.38, 11.82], [0.0, 0.0, 13.2], [1.95, 2.76, 13.2], [-0.0, 2.76, 13.2], [1.95, 1.38, 14.58], [1.95, 4.14, 14.58], [-0.0, 2.76, 15.96], [-5.85, 5.52, 15.96], [0.0, 0.0, 15.96], [1.95, 4.14, 17.34], [1.95, 1.38, 17.34], [0.0, 0.0, 18.72], [1.95, 2.76, 18.72], [-0.0, 2.76, 18.72], [1.95, 1.43, 20.21], [1.94, 4.15, 20.13], [-0.0, 2.77, 21.39], [-5.86, 5.51, 21.47], [0.0, 0.09, 21.61], [2.03, 4.13, 22.92], [-5.71, 6.79, 23.13], [0.0, 0.06, 24.2], [1.93, 2.76, 24.21], [0.0, 2.68, 24.1], [1.58, 4.4, 25.79], [-5.85, 4.44, 6.62], [0.0, 5.59, 7.7], [1.95, 8.55, 7.65], [0.0, 8.12, 7.53], [1.95, 6.72, 8.94], [1.95, 9.48, 9.2], [0.0, 8.31, 10.47], [1.95, 5.58, 10.43], [0.0, 5.5, 10.44], [1.95, 9.66, 11.82], [1.95, 6.9, 11.82], [-0.0, 5.52, 13.2], [1.95, 8.28, 13.2], [-0.0, 8.28, 13.2], [1.95, 6.9, 14.58], [1.95, 9.66, 14.58], [-0.0, 8.28, 15.96], [1.95, 5.52, 15.96], [-0.0, 5.52, 15.96], [1.95, 9.66, 17.34], [1.95, 6.9, 17.34], [-0.0, 5.52, 18.72], [1.95, 8.28, 18.72], [-0.0, 8.28, 18.72], [1.96, 6.94, 20.18], [1.9, 9.68, 20.14], [-0.0, 8.27, 21.35], [1.98, 5.5, 21.46], [0.0, 5.54, 21.53], [1.91, 9.6, 22.91], [2.05, 6.8, 23.04], [0.0, 5.42, 24.02], [1.91, 8.25, 24.18], [-0.0, 7.94, 24.45], [1.61, 9.58, 25.69], [-1.95, 4.44, 6.62], [3.9, 5.59, 7.7], [-1.95, 3.03, 7.65], [3.9, 8.12, 7.53], [5.85, 6.72, 8.94], [-1.95, 3.96, 9.2], [-3.9, 2.79, 10.47], [5.85, 5.58, 10.43], [3.9, 5.5, 10.44], [-1.95, 4.14, 11.82], [5.85, 6.9, 11.82], [3.9, 5.52, 13.2], [-1.95, 2.76, 13.2], [3.9, 8.28, 13.2], [5.85, 6.9, 14.58], [-1.95, 4.14, 14.58], [3.9, 8.28, 15.96], [5.85, 5.52, 15.96], [3.9, 5.52, 15.96], [-1.95, 4.14, 17.34], [5.85, 6.9, 17.34], [3.9, 5.52, 18.72], [-1.95, 2.76, 18.72], [3.9, 8.28, 18.72], [-1.95, 1.43, 20.21], [-1.94, 4.15, 20.13], [3.9, 8.27, 21.39], [5.86, 5.51, 21.47], [3.92, 5.49, 21.49], [-2.02, 4.13, 22.92], [5.71, 6.79, 23.13], [3.92, 5.43, 24.15], [-1.95, 2.76, 24.21], [-3.97, 2.87, 24.6], [-1.58, 4.4, 25.79], [0.0, 0.25, 36.55], [0.0, 7.2, 36.58], [-1.56, 8.68, 36.26], [0.0, 7.02, 34.29], [-1.56, 8.53, 34.14], [0.0, 10.04, 33.94], [-1.56, 8.26, 31.97], [0.0, 9.78, 31.76], [6.25, 5.79, 31.54], [0.0, 9.52, 29.57], [6.23, 5.52, 29.41], [-1.54, 7.08, 29.17], [6.2, 5.35, 27.3], [4.67, 6.78, 26.96], [0.0, 8.27, 26.7], [-4.68, 5.77, 36.55], [3.12, 7.2, 36.58], [1.56, 8.68, 36.26], [3.13, 7.02, 34.29], [1.56, 8.53, 34.14], [-4.68, 4.52, 33.94], [1.56, 8.26, 31.97], [-4.68, 4.26, 31.76], [-6.24, 5.79, 31.54], [-4.67, 4.0, 29.58], [-6.22, 5.52, 29.41], [1.55, 7.08, 29.17], [-6.19, 5.35, 27.3], [0.0, 1.27, 27.01], [3.18, 8.27, 26.73], [4.69, 5.77, 36.55], [-3.12, 7.2, 36.58], [3.12, 3.16, 36.26], [-3.12, 7.02, 34.29], [3.12, 3.01, 34.14], [4.68, 4.52, 33.94], [3.12, 2.74, 31.97], [4.68, 4.26, 31.76], [3.12, 5.79, 31.54], [4.68, 4.0, 29.58], [3.1, 5.53, 29.37], [-4.65, 7.03, 29.23], [3.04, 5.38, 27.29], [1.56, 6.88, 26.91], [-3.17, 8.27, 26.74], [-1.56, 5.77, 36.55], [-1.56, 1.68, 36.58], [-3.12, 3.16, 36.26], [-1.56, 1.5, 34.29], [-3.12, 3.01, 34.14], [-1.56, 4.52, 33.94], [-3.12, 2.74, 31.97], [-1.56, 4.26, 31.76], [-3.12, 5.79, 31.54], [-1.55, 4.0, 29.57], [-3.09, 5.53, 29.38], [4.65, 7.03, 29.23], [-3.04, 5.37, 27.29], [-4.67, 6.78, 26.96], [-1.54, 2.73, 27.0], [1.56, 5.77, 36.55], [1.56, 1.68, 36.58], [0.0, 3.16, 36.26], [1.56, 1.5, 34.29], [0.0, 3.01, 34.14], [1.56, 4.52, 33.94], [0.0, 2.74, 31.97], [1.56, 4.26, 31.76], [0.0, 5.79, 31.54], [1.55, 4.0, 29.57], [0.0, 5.54, 29.34], [0.0, 1.47, 29.27], [0.0, 5.36, 27.2], [-1.56, 6.87, 26.91], [1.55, 2.73, 27.0]], "relaxed_positions_A": [[5.86, 4.44, 6.62], [-3.9, 5.59, 7.7], [-1.95, 8.55, 7.65], [-3.9, 8.12, 7.53], [-1.95, 6.72, 8.94], [-1.95, 9.48, 9.2], [3.9, 2.79, 10.47], [-1.95, 5.58, 10.43], [-3.9, 5.5, 10.44], [-1.95, 9.66, 11.82], [-1.95, 6.9, 11.82], [-3.9, 5.52, 13.2], [-1.95, 8.28, 13.2], [-3.9, 8.28, 13.2], [-1.95, 6.9, 14.58], [-1.95, 9.66, 14.58], [3.9, 2.76, 15.96], [-1.95, 5.52, 15.96], [-3.9, 5.52, 15.96], [-1.95, 9.66, 17.34], [-1.95, 6.9, 17.34], [-3.9, 5.52, 18.72], [-1.95, 8.28, 18.72], [3.9, 2.76, 18.72], [-1.97, 6.95, 20.2], [-1.9, 9.69, 20.15], [-3.9, 8.27, 21.39], [-1.98, 5.5, 21.46], [-3.93, 5.48, 21.5], [-1.88, 9.6, 22.94], [-2.05, 6.82, 23.04], [-3.92, 5.46, 24.16], [-1.9, 8.26, 24.18], [4.0, 2.87, 24.61], [-1.56, 9.53, 25.74], [1.95, 4.44, 6.62], [0.0, 0.07, 7.7], [1.95, 3.03, 7.65], [0.0, 2.6, 7.53], [-5.85, 6.72, 8.94], [1.95, 3.96, 9.2], [0.0, 2.79, 10.47], [-5.85, 5.58, 10.43], [0.0, 11.02, 10.44], [1.95, 4.14, 11.82], [1.95, 1.38, 11.82], [0.0, 0.0, 13.2], [1.95, 2.76, 13.2], [0.0, 2.76, 13.2], [1.95, 1.38, 14.58], [1.95, 4.14, 14.58], [0.0, 2.76, 15.96], [-5.85, 5.52, 15.96], [0.0, 0.0, 15.96], [1.95, 4.14, 17.34], [1.95, 1.38, 17.34], [0.0, 0.0, 18.72], [1.95, 2.76, 18.72], [0.0, 2.76, 18.72], [1.95, 1.44, 20.22], [1.95, 4.16, 20.12], [-0.0, 2.78, 21.41], [-5.86, 5.53, 21.47], [0.0, 0.11, 21.62], [2.02, 4.14, 22.92], [-5.71, 6.82, 23.13], [0.0, 0.09, 24.2], [1.96, 2.79, 24.23], [0.0, 2.69, 24.18], [1.57, 4.38, 25.8], [-5.85, 4.44, 6.62], [0.0, 5.59, 7.7], [1.95, 8.55, 7.65], [0.0, 8.12, 7.53], [1.95, 6.72, 8.94], [1.95, 9.48, 9.2], [0.0, 8.31, 10.47], [1.95, 5.58, 10.43], [0.0, 5.5, 10.44], [1.95, 9.66, 11.82], [1.95, 6.9, 11.82], [0.0, 5.52, 13.2], [1.95, 8.28, 13.2], [0.0, 8.28, 13.2], [1.95, 6.9, 14.58], [1.95, 9.66, 14.58], [0.0, 8.28, 15.96], [1.95, 5.52, 15.96], [0.0, 5.52, 15.96], [1.95, 9.66, 17.34], [1.95, 6.9, 17.34], [0.0, 5.52, 18.72], [1.95, 8.28, 18.72], [0.0, 8.28, 18.72], [1.97, 6.95, 20.2], [1.9, 9.69, 20.15], [-0.0, 8.27, 21.35], [1.98, 5.5, 21.46], [0.0, 5.54, 21.52], [1.88, 9.6, 22.94], [2.05, 6.82, 23.04], [0.0, 5.41, 24.02], [1.9, 8.26, 24.18], [0.0, 7.89, 24.49], [1.57, 9.53, 25.74], [-1.95, 4.44, 6.62], [3.9, 5.59, 7.7], [-1.95, 3.03, 7.65], [3.9, 8.12, 7.53], [5.85, 6.72, 8.94], [-1.95, 3.96, 9.2], [-3.9, 2.79, 10.47], [5.85, 5.58, 10.43], [3.9, 5.5, 10.44], [-1.95, 4.14, 11.82], [5.85, 6.9, 11.82], [3.9, 5.52, 13.2], [-1.95, 2.76, 13.2], [3.9, 8.28, 13.2], [5.85, 6.9, 14.58], [-1.95, 4.14, 14.58], [3.9, 8.28, 15.96], [5.85, 5.52, 15.96], [3.9, 5.52, 15.96], [-1.95, 4.14, 17.34], [5.85, 6.9, 17.34], [3.9, 5.52, 18.72], [-1.95, 2.76, 18.72], [3.9, 8.28, 18.72], [-1.95, 1.44, 20.22], [-1.95, 4.16, 20.12], [3.9, 8.27, 21.39], [5.86, 5.53, 21.47], [3.93, 5.48, 21.5], [-2.02, 4.14, 22.92], [5.71, 6.82, 23.13], [3.92, 5.46, 24.16], [-1.96, 2.79, 24.23], [-4.0, 2.86, 24.61], [-1.56, 4.38, 25.8], [0.0, 0.24, 36.58], [0.0, 7.19, 36.6], [-1.56, 8.67, 36.28], [0.0, 7.01, 34.31], [-1.56, 8.52, 34.17], [0.0, 10.03, 33.97], [-1.56, 8.25, 32.0], [0.0, 9.77, 31.78], [6.24, 5.78, 31.57], [0.0, 9.5, 29.63], [6.23, 5.51, 29.44], [-1.54, 7.07, 29.19], [6.18, 5.28, 27.33], [4.67, 6.7, 26.95], [0.0, 8.23, 26.74], [-4.68, 5.76, 36.58], [3.12, 7.19, 36.6], [1.56, 8.67, 36.28], [3.12, 7.01, 34.31], [1.56, 8.52, 34.17], [-4.68, 4.52, 33.97], [1.56, 8.25, 32.0], [-4.68, 4.25, 31.78], [-6.24, 5.78, 31.57], [-4.67, 3.99, 29.63], [-6.22, 5.51, 29.44], [1.54, 7.07, 29.19], [-6.18, 5.28, 27.33], [0.0, 1.18, 27.02], [3.2, 8.23, 26.8], [4.68, 5.76, 36.58], [-3.12, 7.19, 36.6], [3.12, 3.15, 36.28], [-3.12, 7.01, 34.31], [3.12, 3.01, 34.17], [4.68, 4.52, 33.97], [3.12, 2.73, 32.0], [4.68, 4.25, 31.78], [3.12, 5.78, 31.57], [4.67, 3.99, 29.63], [3.1, 5.52, 29.42], [-4.65, 7.03, 29.25], [3.02, 5.3, 27.32], [1.57, 6.83, 26.92], [-3.19, 8.23, 26.79], [-1.56, 5.76, 36.58], [-1.56, 1.68, 36.6], [-3.12, 3.15, 36.28], [-1.56, 1.49, 34.31], [-3.12, 3.01, 34.17], [-1.56, 4.52, 33.97], [-3.12, 2.73, 32.0], [-1.56, 4.25, 31.78], [-3.12, 5.78, 31.57], [-1.55, 3.99, 29.61], [-3.1, 5.52, 29.42], [4.65, 7.03, 29.25], [-3.02, 5.3, 27.32], [-4.67, 6.7, 26.95], [-1.52, 2.69, 27.01], [1.56, 5.76, 36.58], [1.56, 1.68, 36.6], [0.0, 3.15, 36.28], [1.56, 1.49, 34.31], [0.0, 3.01, 34.17], [1.56, 4.52, 33.97], [0.0, 2.73, 32.0], [1.56, 4.25, 31.78], [0.0, 5.78, 31.57], [1.55, 3.99, 29.61], [0.0, 5.53, 29.39], [0.0, 1.47, 29.28], [0.0, 5.28, 27.23], [-1.56, 6.83, 26.92], [1.53, 2.69, 27.0]], "largest_force_eV_per_A": 0.067}, "notes_on_the_results": {"warnings": ["SrTiO₃'s bare levels, and so the dipole, are those of its partly filled plane, and may be far from a real surface's. So may the line-up, where the crystals hardly bond.", "The Fermi level has reached r²SCAN's own conduction band, whose carriers hold it back, so the barriers are less sure. The edges are read just behind the relaxed atoms."]}, "run_times": ["structure search with the learned potential PET-MAD and D3 (215 atoms): 413 s on 16 vCPUs (AMD EPYC).", "r²SCAN+rVV10 potentials and edges of a bulk crystal in our DFT code (5 atoms): 4 s on 16 vCPUs (AMD EPYC).", "HSE06 band edges of a bulk crystal in our DFT code (5 atoms): 5 s on 16 vCPUs (Intel Xeon).", "r²SCAN+rVV10 relaxation of a slab in our DFT code, 3 runs (75 to 215 atoms): 65 to 807 s each on 16 vCPUs (AMD EPYC, Intel Xeon).", "r²SCAN+rVV10 single point of a slab in our DFT code (215 atoms): 754 s on 60 vCPUs (Intel Xeon).", "r²SCAN+rVV10 single point of a slab in our DFT code, 2 runs (75 to 140 atoms): 79 to 126 s each on 16 vCPUs (AMD EPYC, Intel Xeon)."]}